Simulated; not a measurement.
{"series": "Local modes of N_O–W_In(+2) across hosts", "what_changes": "the host", "about": "These values are gathered from the members' own records, and the series may have further members that aren't given here. A pair of members is compared in the methods that have both. The methods disagree on it if two put it in opposite orders, each by more than any stated margin, and it's otherwise too close to tell if one is within that margin. Signs are counted likewise. A percentage is null where the mean size is within the margin. Agreement between methods doesn't show that they're right.", "quantities": [{"quantity": "the harmonic wavenumber of the highest local vibrational mode of the defect's light atoms and their neighbours, in cm⁻¹", "methods_and_checks": ["Plane-wave PAW DFT in VASP, by finite displacements, in cells of 64 to 224 sites. Each method relaxes the defect itself, on one fixed lattice. A mode counts as local only outside the host's phonon bands, so a defect with none may still vibrate faster than one whose mode lies in a gap between them. Another method's value is for the mode that is highest in r²SCAN, though it may not be that method's own highest. It's r²SCAN's value times their ratio, which may be from a smaller cell or fewer k-points. A small v is a vacancy. For modes of heavier atoms, r²SCAN passed a check against 45 measured lines in semiconductors, with none in an oxide. It found no mode for one. Its harmonic values of the rest were 2.0% off on average and 9% at worst, and its changes between defects in one host were 8% off, with the right sign in 269 of the 270 that were over 3%. HSE06 was about 2% off, and PBEsol and RPBE 3 to 4% too low."], "members": [{"member": "bixbyite In₂O₃", "note": "In r²SCAN it lies 47% above the host's phonon bands. The light atom with the largest share is N (85%), which is nearest to W at 1.80 Å and In at 2.32 Å.", "r²SCAN": 921.0, "HSE06": 947.0, "PBEsol": 891.0, "RPBE": 906.0}, {"member": "crystalline InGaZnO₄, with Ga and Zn ordered in rows", "note": "In r²SCAN it lies 32% above the host's phonon bands. The light atom with the largest share is N (86%), which is nearest to W at 1.80 Å and Ga at 2.04 Å.", "r²SCAN": 918.0, "HSE06": 959.0, "PBEsol": 887.0, "RPBE": 893.0}], "agreement": {"margin": 10.0, "all methods": {"on_each_member's_sign": {"agree": 2, "disagree": 0}, "on_each_pair's_order": {"agree": 0, "disagree": 1}}, "HSE06 against r²SCAN": {"on_each_member's_sign": {"agree": 2, "disagree": 0}, "on_each_pair's_order": {"agree": 0, "disagree": 0, "too_close_to_tell": 1}, "mean_difference": 33.5, "mean_absolute_difference_as_percent_of_the_mean_size": 3.6, "mean_absolute_difference_in_changes_between_members_as_percent_of_their_mean_size": null}, "PBEsol against r²SCAN": {"on_each_member's_sign": {"agree": 2, "disagree": 0}, "on_each_pair's_order": {"agree": 0, "disagree": 0, "too_close_to_tell": 1}, "mean_difference": -30.5, "mean_absolute_difference_as_percent_of_the_mean_size": 3.3, "mean_absolute_difference_in_changes_between_members_as_percent_of_their_mean_size": null}, "RPBE against r²SCAN": {"on_each_member's_sign": {"agree": 2, "disagree": 0}, "on_each_pair's_order": {"agree": 0, "disagree": 0, "too_close_to_tell": 1}, "mean_difference": -20.0, "mean_absolute_difference_as_percent_of_the_mean_size": 2.2, "mean_absolute_difference_in_changes_between_members_as_percent_of_their_mean_size": null}}}]}